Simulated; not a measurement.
{"formula": "K2SrSn4", "space_group": "C2/c", "property": "plasma frequency and Fermi velocity", "method": {"name": "r²SCAN", "program": "The DFT code and BoltzTraP2 26.3.1", "known_error": "In our tests on 28 metals, its plasma frequencies missed the measured ones by 13% in the median and were mostly too high, most of all in the magnets Fe and FeSn, at 1.7 and 2.6 times the measured."}, "caution": "Some of these results are doubtful; see the notes after them.", "structure": {"cell": {"a": 20.677, "b": 6.868, "c": 6.79, "beta": 96.24}, "sites": [["K", "8f", 0.1995, 0.0567, 0.1657], ["Sr", "4e", 0, 0.268, 0.25], ["Sn", "8f", 0.0707, 0.2239, 0.782], ["Sn", "8f", 0.1428, 0.4751, 0.527]], "relaxed_in": "r²SCAN", "starting_structure": "a guess, made by putting other elements into another crystal's structure, and relaxing or resizing it with learned potentials"}, "values": {"plasma_frequency_eV": null, "rms_fermi_velocity_1e5_m_per_s": null, "resistivity_times_mean_free_path_1e-16_ohm_m2": null}, "ground_state": {"method": "r²SCAN", "program": "dft", "energy_above_hull_meV_per_atom": 55, "magnetic_order": "none"}, "notes_on_the_results": {"notes": ["The sums over the Fermi surface are at 300 K, without spin–orbit coupling. The plasma frequency is Drude's, unscreened. All electrons are taken to have one mean free path λ, which isn't calculated. Correlations that make electrons heavier are left out. The figures below failed a check, so they are only a guide, and aren't given as values.", "The plasma frequency is 2.99 eV along c, 0.45 along b and 0.43 normal to the bc plane, with a root mean square of 1.76. The root-mean-square velocity is 6.39 × 10⁵ m/s. On their own k-mesh, these sums have 0.099 states per eV and atom at the Fermi level.", "The resistivity times λ is 41.5 × 10⁻¹⁶ Ω m² along c, 1000 along b and 1100 normal to the bc plane, with a harmonic mean of 116. A product of over 999 isn't given as a value, since it is only rough, and the k-mesh's noise can make it far too low.", "These figures aren't settled: between the two densest k-meshes that were used, the lowest, the middle and the highest plasma frequency differ by 0.08, 0.08 and 0.30 eV, and their root mean square by 9%.", "These figures fail our check of the slopes at some points, where the interpolated ones are about 17% too shallow.", "The remaining notes are on the crystal's structure and ground state.", "The ground state's bands, in r²SCAN, touch or overlap only slightly, and that functional can close a real gap."]}, "run_times": {"this_property": ["r²SCAN single point with band energies, 23 runs (14 atoms, 96 k-points): from 22 s (bands at 57 k-points) to 5.5 min (bands at 2,214 k-points) on 16 vCPUs (Intel Xeon), summing to 48 min.", "BoltzTraP2, band interpolation and Boltzmann transport, 5 runs (14 atoms): from 3 s (5 bands, 57 irreducible k-points) to 38 s (6 bands, 2,534 irreducible k-points) on 4 vCPUs (AMD EPYC), summing to 56 s.", "BoltzTraP2, band interpolation and Boltzmann transport, 2 runs (14 atoms, 6 bands): 2.8 min (7,300 irreducible k-points) and 13 min (15,496 irreducible k-points) on 32 vCPUs (AMD EPYC).", "Together these used 21 vCPU-hours."]}}